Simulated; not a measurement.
{"material": "C2/m AlWO₄(20-1) on P6₃/mmc MoS₂(0001)", "family": "junctions of semiconductors and insulators", "design": {"substrate": "MoS2", "film": "AlWO4", "fit": 1}, "method": "One abrupt interface between two stoichiometric slabs in vacuum, at 0 K, with the film strained to the substrate. Indices are on the axes of each space group's standard setting. Each crystal was relaxed beforehand in r²SCAN+rVV10 in VASP. The learned potential PET-MAD ranked its faces and endings, and with D3 chose the arrangement, and but for magnetic metals and some other magnets set the film's thinning and inner displacements and each slab's far face, which DFT holds as they are. r²SCAN+rVV10 in our DFT code (PAW, 480 eV, dipole correction) relaxed up to 6 Å on each side of the interface, and the same atoms of each slab alone, for up to three pairs of endings. The values are those of the pair with the highest work of separation less the cost of its two cuts, which is the potential's less what the bare slabs gain in DFT. Band edges are those of the unstrained bulk crystals in HSE06, plus any spin–orbit shift from r²SCAN in VASP, lined up by the atoms' potentials in each slab's middle, and followed to the interface along any field there.", "check_against_measurements": {"summary": "The valence offsets were compared with published measurements on 103 pairs, whatever face was measured, and the conduction offsets on 40, many of them derived from measured gaps. They were 0.91 and 0.93 eV off (root mean square). Half of the valence offsets were within 0.38 eV, but 19 missed by over 1 eV, and the worst by 3.9 eV. Sorted afterwards, those with a face that is said to be made neutral by a partly filled plane, or with a warning of a field, did no better than predicting no change, and those with a gap of over 6 eV were about 1.2 eV off. The work and the dipole are unchecked. About a fifth of the library was added after this comparison: most of its magnets, ordered alloys and semimetals, every crystal of over 24 atoms, and those with Pr, Nd or a noble gas.", "properties": {"valence offset": {"bar": "missed, with a mean error in a change of 0.92 eV, against a bar of 0.35 and 1.76 for predicting no change", "least_change_taken_as_resolved": "0.95 eV"}, "conduction offset": {"bar": "missed, with a mean error in a change of 0.70 eV, against a bar of 0.35 and 1.42 for predicting no change", "least_change_taken_as_resolved": "0.95 eV"}}}, "warnings": ["Nothing tests how far the two crystals would react in time, or whether this interface could be grown. Other faces, endings or oxygen contents can give very different values."], "caution": "Some of these results are doubtful; see the notes after them.", "substrate": {"formula": "MoS2", "space_group": "P6_3/mmc", "lattice_lengths_A": [3.175, 3.175, 12.402], "face": "(0001)", "cells_in_the_ending": 1, "outer_planes_before_relaxing": "S, Mo at 1.6 Å", "on_the_relaxed_bare_face": "each element's outermost atom lies at a depth of 0.0 Å for S and 1.6 Å for Mo", "hse06_gap_eV": 1.45, "r2scan_rvv10_gap_without_spin_orbit_coupling_eV": 1.01, "spin_orbit_coupling_included": true, "bare_ionisation_energy_eV": 5.73, "bare_electron_affinity_eV": 4.29}, "film": {"formula": "AlWO4", "space_group": "C2/m", "lattice_lengths_A": [9.084, 5.71, 4.547], "face": "(20-1)", "cells_in_the_ending": 1, "outer_planes_before_relaxing": "O₂, Al₂W₂O₄ at 1.5 Å, O₂ at 2.9 Å", "on_the_relaxed_bare_face": "each element's outermost atom lies at a depth of 0.0 Å for O, 1.4 Å for W and 1.6 Å for Al", "note": "The lattice lengths are the unstrained crystal's, and the bare levels the strained film's.", "hse06_gap_eV": 2.33, "r2scan_rvv10_gap_without_spin_orbit_coupling_eV": 1.41, "spin_orbit_coupling_included": true, "bare_ionisation_energy_eV": 7.74, "bare_electron_affinity_eV": 5.41}, "fit": "2 cells of AlWO₄(20-1) on 8 of MoS₂(0001), with [010] along [1-100], in 69.8 Å² and 264 atoms; the film is strained by +0.8% and −3.7% in the plane and +1.6% along its normal", "values": {"valence_offset_eV": -1.55, "conduction_offset_eV": -0.67, "work_of_separation_J_per_m2": 0.32, "shortest_distance_across_A": 2.94, "interface_dipole_eV": 0.46, "alignment": "staggered (type II), with the lower conduction edge in AlWO₄ and the higher valence edge in MoS₂"}, "standard_errors": {}, "definitions": {"valence_offset_eV": "The film's valence edge less the substrate's.", "conduction_offset_eV": "The film's conduction edge less the substrate's.", "work_of_separation_J_per_m2": "The energy to part the interface into two relaxed slabs, with the film still strained.", "shortest_distance_across_A": "The shortest distance between an atom of the substrate and one of the film.", "interface_dipole_eV": "How far joining raises the film's levels against the substrate's, from where a common vacuum level puts them."}, "search": ["the learned potential PET-MAD, with D3's dispersion, relaxed 32 placings, and has a work of separation of 0.35 J/m² for this one", "MoS₂ ends, before relaxing and in one cell of its face, in S, Mo at 1.6 Å", "AlWO₄ ends, before relaxing and in one cell of its face, in O₂, Al₂W₂O₄ at 1.5 Å, O₂ at 2.9 Å"], "other_endings": [], "bonding": "shortest distance across 2.94 Å (O–S, the film's atom first); contacts within 1.17 times their covalent radii and 0.7 Å of both atoms' shortest: none", "structure": {"cell_A": [[0.0, 5.499, 0.0], [-12.699, 0.0, 0.0], [0.0, 0.0, 60.48]], "symbols": "S Mo S S Mo S S Mo S S Mo S S Mo S S Mo S S Mo S S Mo S S Mo S S Mo S S Mo S S Mo S S Mo S S Mo S S Mo S S Mo S S Mo S S Mo S S Mo S S Mo S S Mo S S Mo S S Mo S S Mo S S Mo S S Mo S S Mo S S Mo S S Mo S S Mo S S Mo S S Mo S O O Al O O W W O O Al O O O O Al O O W W O O Al O O O O Al O O W W O O Al O O O O Al O O W W O O Al O O O O Al O O W W O O Al O O O O Al O O W W O O Al O O O O Al O O W W O O Al O O O O Al O O W W O O Al O O O O Al O O W W O O Al O O O O Al O O W W O O Al O O O O Al O O W W O O Al O O O O Al O O W W O O Al O O O O Al O O W W O O Al O O O O Al O O W W O O Al O O", "substrate_atoms": 96, "positions_from_the_learned_potential_A": [[-7.94, 0.92, 6.69], [-9.53, 1.83, 8.24], [-7.94, 0.92, 9.8], [-9.52, 1.83, 12.85], [-7.94, 0.92, 14.4], [-9.52, 1.83, 15.96], [-7.94, 0.92, 19.05], [-9.52, 1.83, 20.6], [-7.94, 0.92, 22.16], [-9.51, 1.85, 25.18], [-7.93, 0.93, 26.74], [-9.51, 1.85, 28.3], [-9.53, 3.67, 6.69], [-11.11, 4.58, 8.24], [-9.53, 3.67, 9.8], [-11.11, 4.58, 12.85], [-9.52, 3.67, 14.4], [-11.11, 4.58, 15.96], [-9.52, 3.67, 19.05], [-11.11, 4.58, 20.6], [-9.52, 3.67, 22.16], [-11.1, 4.59, 25.18], [-9.52, 3.68, 26.74], [-11.1, 4.6, 28.3], [-4.76, 0.92, 6.69], [-6.35, 1.83, 8.24], [-4.76, 0.92, 9.8], [-6.35, 1.83, 12.85], [-4.76, 0.92, 14.4], [-6.35, 1.83, 15.96], [-4.76, 0.92, 19.05], [-6.35, 1.83, 20.6], [-4.76, 0.92, 22.16], [-6.34, 1.85, 25.18], [-4.75, 0.93, 26.74], [-6.34, 1.85, 28.28], [-6.35, 3.67, 6.69], [-7.94, 4.58, 8.24], [-6.35, 3.67, 9.8], [-7.94, 4.58, 12.85], [-6.35, 3.67, 14.4], [-7.94, 4.58, 15.96], [-6.35, 3.67, 19.05], [-7.94, 4.58, 20.6], [-6.35, 3.67, 22.16], [-7.93, 4.59, 25.18], [-6.34, 3.68, 26.73], [-7.94, 4.59, 28.28], [-1.59, 0.92, 6.69], [-3.18, 1.83, 8.24], [-1.59, 0.92, 9.8], [-3.17, 1.83, 12.85], [-1.59, 0.92, 14.4], [-3.17, 1.83, 15.96], [-1.59, 0.92, 19.05], [-3.17, 1.83, 20.6], [-1.59, 0.92, 22.16], [-3.16, 1.85, 25.19], [-1.57, 0.93, 26.74], [-3.16, 1.86, 28.3], [-3.18, 3.67, 6.69], [-4.76, 4.58, 8.24], [-3.18, 3.67, 9.8], [-4.76, 4.58, 12.85], [-3.17, 3.67, 14.4], [-4.76, 4.58, 15.96], [-3.17, 3.67, 19.05], [-4.76, 4.58, 20.6], [-3.17, 3.67, 22.16], [-4.75, 4.6, 25.19], [-3.17, 3.68, 26.74], [-4.76, 4.6, 28.3], [-11.11, 0.92, 6.69], [-0.0, 1.83, 8.24], [-11.11, 0.92, 9.8], [-0.0, 1.83, 12.85], [-11.11, 0.92, 14.4], [-0.0, 1.83, 15.96], [-11.11, 0.92, 19.05], [-0.0, 1.83, 20.6], [-11.11, 0.92, 22.16], [-12.68, 1.85, 25.18], [-11.09, 0.93, 26.74], [-12.68, 1.84, 28.28], [-0.0, 3.67, 6.69], [-1.59, 4.58, 8.24], [-0.0, 3.67, 9.8], [-1.59, 4.58, 12.85], [-0.0, 3.67, 14.4], [-1.59, 4.58, 15.96], [-0.0, 3.67, 19.05], [-1.59, 4.58, 20.6], [-0.0, 3.67, 22.16], [-1.58, 4.6, 25.18], [-12.68, 3.68, 26.74], [-1.58, 4.61, 28.28], [-7.06, 3.21, 53.79], [-7.13, 0.46, 53.6], [-10.24, 0.46, 52.18], [-9.07, 4.56, 52.4], [-9.07, 1.87, 52.4], [-7.1, 4.51, 52.38], [-7.1, 1.92, 52.38], [-11.47, 4.6, 52.4], [-11.47, 1.82, 52.4], [-10.3, 3.21, 52.04], [-7.07, 0.46, 50.99], [-7.11, 3.21, 50.88], [-10.24, 0.46, 50.4], [-10.29, 3.21, 50.25], [-0.71, 3.21, 49.03], [-12.18, 1.81, 48.96], [-12.19, 4.62, 48.96], [-10.27, 1.73, 48.89], [-10.27, 4.7, 48.89], [-8.35, 4.61, 48.95], [-8.35, 1.81, 48.95], [-7.13, 3.21, 48.86], [-10.25, 3.21, 47.57], [-10.29, 0.47, 47.41], [-0.71, 3.21, 47.09], [-7.11, 3.22, 46.93], [-10.23, 3.21, 45.67], [-8.99, 1.81, 45.59], [-9.0, 4.62, 45.59], [-7.09, 1.73, 45.58], [-7.09, 4.69, 45.58], [-11.53, 1.87, 45.58], [-11.52, 4.56, 45.58], [-10.3, 0.47, 45.5], [-7.07, 3.21, 44.24], [-7.11, 0.47, 44.08], [-10.23, 3.21, 43.76], [-10.28, 0.47, 43.6], [-0.7, 0.46, 42.34], [-12.17, 4.56, 42.26], [-12.18, 1.87, 42.26], [-10.26, 4.48, 42.26], [-10.26, 1.94, 42.25], [-8.35, 1.87, 42.25], [-8.34, 4.56, 42.25], [-7.12, 0.47, 42.17], [-10.24, 0.46, 40.91], [-10.28, 3.21, 40.75], [-0.7, 0.46, 40.43], [-7.1, 0.47, 40.27], [-10.22, 0.46, 39.01], [-8.99, 4.56, 38.93], [-9.0, 1.87, 38.93], [-7.08, 4.48, 38.93], [-7.08, 1.94, 38.92], [-11.52, 4.62, 38.92], [-11.51, 1.81, 38.92], [-10.29, 3.22, 38.84], [-0.71, 3.21, 37.58], [-7.1, 3.21, 37.42], [-10.22, 0.46, 37.1], [-10.27, 3.22, 36.94], [-0.7, 3.21, 35.66], [-12.17, 1.81, 35.56], [-12.17, 4.62, 35.56], [-10.25, 1.73, 35.61], [-10.26, 4.7, 35.61], [-8.34, 4.62, 35.55], [-8.34, 1.81, 35.56], [-7.11, 3.22, 35.48], [-10.24, 3.21, 34.25], [-10.28, 0.46, 34.1], [-0.7, 3.21, 33.66], [-7.09, 3.21, 33.53], [-10.21, 3.21, 32.46], [-9.04, 1.82, 32.12], [-9.05, 4.6, 32.11], [-7.06, 1.74, 32.15], [-7.06, 4.68, 32.16], [-11.45, 1.87, 32.1], [-11.45, 4.55, 32.11], [-10.27, 0.46, 32.32], [-0.69, 0.46, 30.93], [-7.12, 0.46, 30.72], [-0.71, 0.46, 53.79], [-0.78, 3.21, 53.6], [-3.89, 3.21, 52.18], [-2.72, 1.81, 52.4], [-2.72, 4.62, 52.4], [-0.75, 1.76, 52.38], [-0.75, 4.67, 52.38], [-5.12, 1.85, 52.4], [-5.12, 4.57, 52.4], [-3.95, 0.46, 52.04], [-0.72, 3.21, 50.99], [-0.76, 0.46, 50.88], [-3.89, 3.21, 50.4], [-3.94, 0.46, 50.25], [-7.06, 0.46, 49.03], [-5.83, 4.56, 48.96], [-5.84, 1.87, 48.96], [-3.92, 4.48, 48.89], [-3.92, 1.95, 48.89], [-2.0, 1.86, 48.95], [-2.0, 4.56, 48.95], [-0.78, 0.46, 48.86], [-3.9, 0.46, 47.57], [-3.94, 3.21, 47.41], [-7.06, 0.46, 47.09], [-0.76, 0.47, 46.93], [-3.88, 0.46, 45.67], [-2.64, 4.56, 45.59], [-2.66, 1.87, 45.59], [-0.74, 4.48, 45.58], [-0.74, 1.94, 45.58], [-5.18, 4.62, 45.58], [-5.17, 1.81, 45.58], [-3.95, 3.22, 45.5], [-0.72, 0.46, 44.24], [-0.76, 3.21, 44.08], [-3.88, 0.46, 43.76], [-3.93, 3.22, 43.6], [-7.05, 3.21, 42.34], [-5.82, 1.81, 42.26], [-5.83, 4.62, 42.26], [-3.91, 1.73, 42.26], [-3.91, 4.69, 42.25], [-2.0, 4.62, 42.25], [-1.99, 1.81, 42.25], [-0.77, 3.22, 42.17], [-3.89, 3.21, 40.91], [-3.93, 0.47, 40.75], [-7.05, 3.21, 40.43], [-0.75, 3.22, 40.27], [-3.87, 3.21, 39.01], [-2.64, 1.81, 38.93], [-2.65, 4.62, 38.93], [-0.73, 1.73, 38.93], [-0.73, 4.69, 38.92], [-5.17, 1.87, 38.92], [-5.16, 4.56, 38.92], [-3.94, 0.47, 38.84], [-7.06, 0.46, 37.58], [-0.75, 0.47, 37.42], [-3.87, 3.21, 37.1], [-3.92, 0.47, 36.94], [-7.05, 0.46, 35.66], [-5.82, 4.56, 35.57], [-5.82, 1.86, 35.56], [-3.9, 4.48, 35.61], [-3.91, 1.95, 35.61], [-1.99, 1.87, 35.55], [-1.99, 4.56, 35.56], [-0.77, 0.47, 35.48], [-3.89, 0.46, 34.26], [-3.93, 3.21, 34.1], [-7.05, 0.46, 33.66], [-0.74, 0.46, 33.53], [-3.86, 0.46, 32.47], [-2.7, 4.57, 32.11], [-2.69, 1.86, 32.12], [-0.71, 4.49, 32.15], [-0.72, 1.93, 32.15], [-5.1, 4.62, 32.11], [-5.09, 1.81, 32.1], [-3.92, 3.22, 32.32], [-7.05, 3.21, 30.93], [-0.79, 3.21, 30.72]], "relaxed_positions_A": [[-7.94, 0.92, 6.69], [-9.53, 1.83, 8.24], [-7.94, 0.92, 9.8], [-9.52, 1.83, 12.85], [-7.94, 0.92, 14.4], [-9.52, 1.83, 15.96], [-7.94, 0.92, 19.05], [-9.52, 1.83, 20.6], [-7.94, 0.92, 22.16], [-9.52, 1.83, 25.22], [-7.94, 0.92, 26.77], [-9.52, 1.83, 28.33], [-9.53, 3.67, 6.69], [-11.11, 4.58, 8.24], [-9.53, 3.67, 9.8], [-11.11, 4.58, 12.85], [-9.52, 3.67, 14.4], [-11.11, 4.58, 15.96], [-9.52, 3.67, 19.05], [-11.11, 4.58, 20.6], [-9.52, 3.67, 22.16], [-11.11, 4.59, 25.21], [-9.53, 3.67, 26.76], [-11.11, 4.59, 28.33], [-4.76, 0.92, 6.69], [-6.35, 1.83, 8.24], [-4.76, 0.92, 9.8], [-6.35, 1.83, 12.85], [-4.76, 0.92, 14.4], [-6.35, 1.83, 15.96], [-4.76, 0.92, 19.05], [-6.35, 1.83, 20.6], [-4.76, 0.92, 22.16], [-6.35, 1.83, 25.21], [-4.76, 0.92, 26.77], [-6.35, 1.83, 28.31], [-6.35, 3.67, 6.69], [-7.94, 4.58, 8.24], [-6.35, 3.67, 9.8], [-7.94, 4.58, 12.85], [-6.35, 3.67, 14.4], [-7.94, 4.58, 15.96], [-6.35, 3.67, 19.05], [-7.94, 4.58, 20.6], [-6.35, 3.67, 22.16], [-7.94, 4.58, 25.21], [-6.35, 3.67, 26.77], [-7.95, 4.57, 28.31], [-1.59, 0.92, 6.69], [-3.18, 1.83, 8.24], [-1.59, 0.92, 9.8], [-3.17, 1.83, 12.85], [-1.59, 0.92, 14.4], [-3.17, 1.83, 15.96], [-1.59, 0.92, 19.05], [-3.17, 1.83, 20.6], [-1.59, 0.92, 22.16], [-3.18, 1.84, 25.21], [-1.59, 0.93, 26.76], [-3.17, 1.84, 28.33], [-3.18, 3.67, 6.69], [-4.76, 4.58, 8.24], [-3.18, 3.67, 9.8], [-4.76, 4.58, 12.85], [-3.17, 3.67, 14.4], [-4.76, 4.58, 15.96], [-3.17, 3.67, 19.05], [-4.76, 4.58, 20.6], [-3.17, 3.67, 22.16], [-4.77, 4.59, 25.22], [-3.18, 3.68, 26.77], [-4.77, 4.59, 28.33], [-11.11, 0.92, 6.69], [-0.0, 1.83, 8.24], [-11.11, 0.92, 9.8], [0.0, 1.83, 12.85], [-11.11, 0.92, 14.4], [0.0, 1.83, 15.96], [-11.11, 0.92, 19.05], [0.0, 1.83, 20.6], [-11.11, 0.92, 22.16], [-12.7, 1.85, 25.21], [-11.11, 0.92, 26.77], [-12.69, 1.85, 28.31], [-0.0, 3.67, 6.69], [-1.59, 4.58, 8.24], [-0.0, 3.67, 9.8], [-1.59, 4.58, 12.85], [0.0, 3.67, 14.4], [-1.59, 4.58, 15.96], [0.0, 3.67, 19.05], [-1.59, 4.58, 20.6], [0.0, 3.67, 22.16], [-1.59, 4.59, 25.21], [-12.7, 3.68, 26.77], [-1.6, 4.61, 28.31], [-7.09, 3.21, 53.85], [-7.16, 0.46, 53.66], [-10.28, 0.46, 52.24], [-9.1, 4.55, 52.46], [-9.1, 1.86, 52.46], [-7.13, 4.5, 52.44], [-7.13, 1.91, 52.44], [-11.5, 4.6, 52.46], [-11.5, 1.82, 52.46], [-10.33, 3.21, 52.1], [-7.1, 0.46, 51.05], [-7.15, 3.21, 50.94], [-10.27, 0.46, 50.46], [-10.32, 3.21, 50.31], [-0.74, 3.21, 49.09], [-12.22, 1.8, 49.02], [-12.22, 4.61, 49.02], [-10.3, 1.72, 48.95], [-10.3, 4.7, 48.95], [-8.38, 4.61, 49.01], [-8.38, 1.81, 49.01], [-7.16, 3.21, 48.92], [-10.28, 3.21, 47.63], [-10.32, 0.46, 47.46], [-0.74, 3.2, 47.15], [-7.14, 3.21, 46.98], [-10.26, 3.21, 45.73], [-9.03, 1.81, 45.65], [-9.04, 4.62, 45.65], [-7.12, 1.73, 45.64], [-7.12, 4.69, 45.64], [-11.56, 1.86, 45.63], [-11.55, 4.56, 45.64], [-10.33, 0.46, 45.55], [-7.1, 3.21, 44.3], [-7.14, 0.46, 44.14], [-10.26, 3.2, 43.82], [-10.31, 0.46, 43.66], [-0.73, 0.46, 42.4], [-12.2, 4.56, 42.32], [-12.21, 1.87, 42.32], [-10.29, 4.48, 42.31], [-10.29, 1.94, 42.31], [-8.38, 1.86, 42.31], [-8.37, 4.56, 42.31], [-7.15, 0.46, 42.23], [-10.27, 0.46, 40.97], [-10.31, 3.21, 40.81], [-0.73, 0.46, 40.49], [-7.13, 0.46, 40.33], [-10.25, 0.46, 39.07], [-9.02, 4.56, 38.99], [-9.03, 1.87, 38.99], [-7.11, 4.48, 38.99], [-7.11, 1.94, 38.98], [-11.55, 4.61, 38.98], [-11.54, 1.81, 38.98], [-10.32, 3.21, 38.9], [-0.74, 3.21, 37.64], [-7.13, 3.21, 37.48], [-10.25, 0.46, 37.16], [-10.3, 3.21, 37.0], [-0.74, 3.21, 35.7], [-12.19, 1.82, 35.64], [-12.19, 4.6, 35.64], [-10.28, 1.73, 35.68], [-10.28, 4.69, 35.67], [-8.38, 4.6, 35.62], [-8.38, 1.82, 35.63], [-7.13, 3.21, 35.51], [-10.27, 3.21, 34.34], [-10.3, 0.46, 34.17], [-0.72, 3.2, 33.74], [-7.1, 3.22, 33.61], [-10.16, 3.21, 32.53], [-9.0, 1.84, 32.24], [-9.0, 4.58, 32.22], [-7.0, 1.74, 32.22], [-7.0, 4.69, 32.22], [-11.4, 1.87, 32.16], [-11.41, 4.54, 32.17], [-10.2, 0.46, 32.36], [-0.57, 0.45, 30.98], [-7.38, 0.47, 30.83], [-0.75, 0.46, 53.85], [-0.81, 3.21, 53.66], [-3.93, 3.21, 52.24], [-2.75, 1.8, 52.46], [-2.76, 4.61, 52.46], [-0.78, 1.75, 52.44], [-0.78, 4.66, 52.44], [-5.15, 1.85, 52.46], [-5.15, 4.57, 52.46], [-3.98, 0.46, 52.1], [-0.75, 3.21, 51.05], [-0.8, 0.46, 50.94], [-3.92, 3.21, 50.46], [-3.97, 0.46, 50.31], [-7.09, 0.46, 49.09], [-5.87, 4.55, 49.02], [-5.87, 1.86, 49.02], [-3.95, 4.47, 48.95], [-3.95, 1.95, 48.95], [-2.03, 1.86, 49.01], [-2.03, 4.56, 49.01], [-0.81, 0.46, 48.92], [-3.93, 0.46, 47.63], [-3.97, 3.21, 47.46], [-7.09, 0.46, 47.15], [-0.79, 0.46, 46.98], [-3.91, 0.46, 45.73], [-2.68, 4.56, 45.65], [-2.69, 1.87, 45.65], [-0.77, 4.48, 45.64], [-0.77, 1.94, 45.64], [-5.21, 4.61, 45.63], [-5.2, 1.81, 45.64], [-3.98, 3.21, 45.55], [-0.75, 0.46, 44.3], [-0.79, 3.21, 44.14], [-3.91, 0.46, 43.82], [-3.96, 3.21, 43.66], [-7.08, 3.21, 42.4], [-5.85, 1.81, 42.32], [-5.86, 4.62, 42.32], [-3.94, 1.73, 42.31], [-3.94, 4.69, 42.31], [-2.03, 4.61, 42.31], [-2.02, 1.81, 42.31], [-0.8, 3.21, 42.23], [-3.92, 3.21, 40.97], [-3.96, 0.46, 40.81], [-7.08, 3.2, 40.49], [-0.78, 3.21, 40.33], [-3.9, 3.21, 39.07], [-2.67, 1.81, 38.99], [-2.68, 4.62, 38.99], [-0.76, 1.73, 38.99], [-0.76, 4.69, 38.98], [-5.2, 1.86, 38.98], [-5.2, 4.56, 38.98], [-3.97, 0.46, 38.9], [-7.09, 0.46, 37.64], [-0.78, 0.46, 37.48], [-3.9, 3.2, 37.16], [-3.95, 0.46, 37.0], [-7.09, 0.46, 35.7], [-5.84, 4.57, 35.64], [-5.84, 1.85, 35.64], [-3.93, 4.47, 35.68], [-3.93, 1.94, 35.67], [-2.03, 1.85, 35.62], [-2.03, 4.56, 35.63], [-0.78, 0.46, 35.51], [-3.92, 0.46, 34.34], [-3.95, 3.21, 34.17], [-7.07, 0.46, 33.74], [-0.75, 0.45, 33.61], [-3.81, 0.46, 32.53], [-2.65, 4.58, 32.22], [-2.65, 1.83, 32.24], [-0.65, 4.47, 32.21], [-0.65, 1.93, 32.22], [-5.06, 4.62, 32.17], [-5.05, 1.8, 32.16], [-3.85, 3.21, 32.37], [-6.93, 3.22, 30.98], [-1.04, 3.19, 30.83]], "largest_force_eV_per_A": 0.082}, "notes_on_the_results": {"warnings": ["Alone, the slab of AlWO₄ has states deep in its gap, as a face that isn't fully reconstructed does. Its bare levels, the dipole and the work may therefore be far from a real surface's, and so may the line-up where the crystals hardly bond."]}, "run_times": ["structure search with the learned potential PET-MAD and D3 (264 atoms): 764 s on 16 vCPUs (AMD EPYC).", "r²SCAN+rVV10 potentials and edges of a bulk crystal in our DFT code, 2 runs (6 to 12 atoms): 5 to 7 s each on 16 vCPUs (Intel Xeon).", "HSE06 band edges of a bulk crystal in our DFT code, 2 runs (6 to 12 atoms): 6 to 13 s each on 16 vCPUs (AMD EPYC).", "r²SCAN+rVV10 relaxation of a slab in our DFT code, 3 runs (96 to 264 atoms): 46 to 2,102 s each on 16 vCPUs (AMD EPYC, Intel Xeon).", "r²SCAN+rVV10 single point of a slab in our DFT code, 3 runs (96 to 264 atoms): 76 to 297 s each on 16 vCPUs (AMD EPYC, Intel Xeon)."]}